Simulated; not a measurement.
{"material": "F-43m AlAs(110) on Immm Rb₂PtS₂(011)", "family": "junctions of semiconductors and insulators", "design": {"substrate": "Rb2PtS2", "film": "AlAs", "fit": 1}, "method": "One abrupt interface between two stoichiometric slabs in vacuum, at 0 K, with the film strained to the substrate. Indices are on the axes of each space group's standard setting. Each crystal was relaxed beforehand in r²SCAN+rVV10 in VASP. The learned potential PET-MAD ranked its faces and endings, and with D3 chose the arrangement, and but for magnetic metals and some other magnets set the film's thinning and inner displacements and each slab's far face, which DFT holds as they are. r²SCAN+rVV10 in our DFT code (PAW, 480 eV, dipole correction) relaxed up to 6 Å on each side of the interface, and the same atoms of each slab alone, for up to three pairs of endings. The values are those of the pair with the highest work of separation less the cost of its two cuts, which is the potential's less what the bare slabs gain in DFT. Band edges are those of the unstrained bulk crystals in HSE06, plus any spin–orbit shift from r²SCAN in VASP, lined up by the atoms' potentials in each slab's middle, and followed to the interface along any field there.", "check_against_measurements": {"summary": "The valence offsets were compared with published measurements on 103 pairs, whatever face was measured, and the conduction offsets on 40, many of them derived from measured gaps. They were 0.91 and 0.93 eV off (root mean square). Half of the valence offsets were within 0.38 eV, but 19 missed by over 1 eV, and the worst by 3.9 eV. Sorted afterwards, those with a face that is said to be made neutral by a partly filled plane, or with a warning of a field, did no better than predicting no change, and those with a gap of over 6 eV were about 1.2 eV off. The work and the dipole are unchecked. About a fifth of the library was added after this comparison: most of its magnets, ordered alloys and semimetals, every crystal of over 24 atoms, and those with Pr, Nd or a noble gas.", "properties": {"valence offset": {"bar": "missed, with a mean error in a change of 0.92 eV, against a bar of 0.35 and 1.76 for predicting no change", "least_change_taken_as_resolved": "0.95 eV"}, "conduction offset": {"bar": "missed, with a mean error in a change of 0.70 eV, against a bar of 0.35 and 1.42 for predicting no change", "least_change_taken_as_resolved": "0.95 eV"}}}, "known_limit": "Our DFT code often warns that a k-mesh, which is shifted off Γ, lacks the crystal's symmetry. For 107 bulk crystals with that warning, the HSE06 gaps were within 0.1 eV of VASP's. Its effect on the slabs is untested.", "warnings": ["Nothing tests how far the two crystals would react in time, or whether this interface could be grown. Other faces, endings or oxygen contents can give very different values."], "substrate": {"formula": "Rb2PtS2", "space_group": "Immm", "lattice_lengths_A": [3.641, 7.262, 9.792], "face": "(011)", "cells_in_the_ending": 1, "outer_planes_before_relaxing": "Rb, S at 0.6 Å, Pt at 1.8 Å", "on_the_relaxed_bare_face": "each element's outermost atom lies at a depth of 0.0 Å for Rb, 0.4 Å for S and 1.7 Å for Pt", "hse06_gap_eV": 2.41, "r2scan_rvv10_gap_without_spin_orbit_coupling_eV": 1.5, "spin_orbit_coupling_included": true, "bare_ionisation_energy_eV": 3.26, "bare_electron_affinity_eV": 0.85}, "film": {"formula": "AlAs", "space_group": "F-43m", "lattice_lengths_A": [5.667, 5.667, 5.667], "face": "(110)", "cells_in_the_ending": 1, "outer_planes_before_relaxing": "AlAs, AlAs at 2.0 Å", "on_the_relaxed_bare_face": "each element's outermost atom lies at a depth of 0.0 Å for As and 0.7 Å for Al", "note": "The lattice lengths are the unstrained crystal's, and the bare levels the strained film's.", "hse06_gap_eV": 1.98, "r2scan_rvv10_gap_without_spin_orbit_coupling_eV": 1.76, "spin_orbit_coupling_included": true, "bare_ionisation_energy_eV": 5.72, "bare_electron_affinity_eV": 3.74}, "fit": "6 cells of AlAs(110) on 6 of Rb₂PtS₂(011), with [001] along [100], in 133.2 Å² and 228 atoms; the film is strained by +1.4% and −3.6% in the plane and +1.3% along its normal", "values": {"valence_offset_eV": -1.03, "conduction_offset_eV": -1.46, "work_of_separation_J_per_m2": 0.28, "shortest_distance_across_A": 3.37, "interface_dipole_eV": 1.43, "alignment": "staggered (type II), with the lower conduction edge in AlAs and the higher valence edge in Rb₂PtS₂"}, "standard_errors": {}, "definitions": {"valence_offset_eV": "The film's valence edge less the substrate's.", "conduction_offset_eV": "The film's conduction edge less the substrate's.", "work_of_separation_J_per_m2": "The energy to part the interface into two relaxed slabs, with the film still strained.", "shortest_distance_across_A": "The shortest distance between an atom of the substrate and one of the film.", "interface_dipole_eV": "How far joining raises the film's levels against the substrate's, from where a common vacuum level puts them."}, "search": ["the learned potential PET-MAD, with D3's dispersion, relaxed 32 placings, and has a work of separation of 0.38 J/m² for this one", "Rb₂PtS₂ ends, before relaxing and in one cell of its face, in Rb, S at 0.6 Å, Pt at 1.8 Å", "AlAs ends, before relaxing and in one cell of its face, in AlAs, AlAs at 2.0 Å"], "other_endings": [], "bonding": "shortest distance across 3.37 Å (As–Rb, the film's atom first); contacts within 1.17 times their covalent radii and 0.7 Å of both atoms' shortest: As–Rb 5.3 per nm² at 3.37–3.86 Å, Al–Rb 0.8 per nm² at 3.89 Å", "structure": {"cell_A": [[-10.924, 0.0, 0.0], [0.0, -12.191, 0.0], [0.0, 0.0, 56.0]], "symbols": "Rb S Pt S Rb Rb S Pt S Rb Rb S Pt S Rb Rb S Pt S Rb Rb S Pt S Rb Rb S Pt S Rb Rb S Pt S Rb Rb S Pt S Rb Rb S Pt S Rb Rb S Pt S Rb Rb S Pt S Rb Rb S Pt S Rb Rb S Pt S Rb Rb S Pt S Rb Rb S Pt S Rb Rb S Pt S Rb Rb S Pt S Rb Rb S Pt S Rb Rb S Pt S Rb Rb S Pt S Rb Rb S Pt S Rb Rb S Pt S Rb Rb S Pt S Rb Rb S Pt S Rb Al As Al As Al As Al As Al As Al As Al As Al As Al As Al As Al As Al As Al As Al As Al As Al As Al As Al As Al As Al As Al As Al As Al As Al As Al As Al As Al As Al As Al As Al As Al As Al As Al As Al As Al As Al As Al As Al As Al As Al As Al As Al As Al As Al As Al As Al As Al As Al As Al As Al As Al As Al As Al As Al As", "substrate_atoms": 120, "positions_from_the_learned_potential_A": [[-9.11, -4.43, 7.61], [-7.29, -1.71, 8.12], [-9.11, -0.82, 9.35], [-9.11, -5.97, 10.55], [-7.29, -3.21, 11.17], [-9.1, -0.13, 13.38], [-9.1, -3.47, 13.95], [-7.28, -2.56, 15.17], [-9.1, -1.65, 16.4], [-9.1, -4.98, 16.97], [-7.28, -1.9, 19.21], [-7.28, -5.24, 19.78], [-9.1, -4.33, 21.01], [-7.28, -3.42, 22.23], [-9.1, -0.66, 22.8], [-9.09, -3.66, 25.03], [-7.3, -0.93, 25.62], [-7.28, -6.08, 26.78], [-9.09, -5.16, 27.98], [-7.28, -2.42, 28.92], [-5.46, -4.43, 7.61], [-3.65, -1.71, 8.12], [-5.47, -0.82, 9.35], [-5.47, -5.97, 10.55], [-3.65, -3.21, 11.17], [-5.46, -0.13, 13.38], [-5.46, -3.47, 13.95], [-3.64, -2.56, 15.17], [-5.46, -1.65, 16.4], [-5.46, -4.98, 16.97], [-3.64, -1.9, 19.21], [-3.64, -5.24, 19.78], [-5.46, -4.33, 21.01], [-3.64, -3.42, 22.23], [-5.46, -0.66, 22.8], [-5.47, -3.65, 25.05], [-3.65, -0.9, 25.55], [-3.64, -6.09, 26.83], [-5.48, -5.17, 28.01], [-3.57, -2.5, 28.51], [-7.29, -10.52, 7.61], [-5.47, -7.81, 8.12], [-7.29, -6.91, 9.35], [-7.29, -12.07, 10.55], [-5.47, -9.31, 11.17], [-7.28, -6.23, 13.38], [-7.28, -9.56, 13.95], [-5.46, -8.65, 15.17], [-7.28, -7.74, 16.4], [-7.28, -11.08, 16.97], [-5.46, -8.0, 19.21], [-5.46, -11.33, 19.78], [-7.28, -10.42, 21.01], [-5.46, -9.51, 22.23], [-7.28, -6.75, 22.8], [-7.28, -9.76, 25.05], [-5.45, -7.01, 25.59], [-5.47, -12.19, 26.8], [-7.28, -11.3, 28.04], [-5.45, -8.55, 28.65], [-1.82, -4.43, 7.61], [-0.01, -1.71, 8.12], [-1.83, -0.82, 9.35], [-1.83, -5.97, 10.55], [-0.0, -3.21, 11.17], [-1.82, -0.13, 13.38], [-1.82, -3.47, 13.95], [-0.0, -2.56, 15.17], [-1.82, -1.65, 16.4], [-1.82, -4.98, 16.97], [-0.0, -1.9, 19.21], [0.0, -5.24, 19.78], [-1.82, -4.33, 21.01], [0.0, -3.42, 22.23], [-1.82, -0.66, 22.8], [-1.82, -3.69, 25.02], [-10.91, -0.9, 25.56], [-10.92, -6.1, 26.82], [-1.81, -5.23, 28.06], [-10.92, -2.49, 28.51], [-3.64, -10.52, 7.61], [-1.83, -7.81, 8.12], [-3.65, -6.91, 9.35], [-3.65, -12.07, 10.55], [-1.82, -9.31, 11.17], [-3.64, -6.23, 13.38], [-3.64, -9.56, 13.95], [-1.82, -8.65, 15.17], [-3.64, -7.74, 16.4], [-3.64, -11.08, 16.97], [-1.82, -8.0, 19.21], [-1.82, -11.33, 19.78], [-3.64, -10.42, 21.01], [-1.82, -9.51, 22.23], [-3.64, -6.75, 22.8], [-3.64, -9.74, 25.03], [-1.82, -7.04, 25.64], [-1.83, -12.18, 26.76], [-3.63, -11.28, 27.98], [-1.87, -8.56, 28.94], [-0.0, -10.52, 7.61], [-9.11, -7.81, 8.12], [-0.01, -6.91, 9.35], [-0.01, -12.07, 10.55], [-9.11, -9.31, 11.17], [-0.0, -6.23, 13.38], [0.0, -9.56, 13.95], [-9.1, -8.65, 15.17], [0.0, -7.74, 16.4], [0.0, -11.08, 16.97], [-9.1, -8.0, 19.21], [-9.1, -11.33, 19.78], [-0.0, -10.42, 21.01], [-9.1, -9.51, 22.23], [-0.0, -6.75, 22.8], [-10.92, -9.74, 25.06], [-9.1, -7.02, 25.59], [-9.11, -12.18, 26.82], [-0.03, -11.29, 28.01], [-9.1, -8.53, 28.73], [-0.09, -0.29, 47.71], [-4.42, -2.33, 48.39], [-3.26, -2.33, 46.23], [-1.89, -0.3, 46.11], [-0.5, -0.3, 44.08], [-4.59, -2.33, 44.13], [-3.25, -2.33, 42.08], [-1.88, -0.3, 42.08], [-0.52, -0.3, 40.05], [-4.61, -2.33, 40.05], [-3.25, -2.33, 38.02], [-1.88, -0.3, 38.02], [-0.5, -0.3, 36.02], [-4.6, -2.33, 35.96], [-3.25, -2.33, 33.89], [-1.89, -0.29, 33.97], [-0.09, -0.27, 32.37], [-4.49, -2.32, 31.75], [-5.55, -0.29, 47.71], [-9.88, -2.33, 48.39], [-8.72, -2.33, 46.23], [-7.35, -0.3, 46.11], [-5.96, -0.3, 44.08], [-10.05, -2.33, 44.13], [-8.71, -2.33, 42.08], [-7.34, -0.3, 42.08], [-5.98, -0.3, 40.05], [-10.08, -2.33, 40.05], [-8.71, -2.33, 38.02], [-7.34, -0.3, 38.02], [-5.96, -0.3, 36.03], [-10.05, -2.33, 35.96], [-8.69, -2.33, 33.9], [-7.35, -0.28, 33.99], [-5.56, -0.24, 32.39], [-9.88, -2.33, 31.73], [-0.09, -4.36, 47.71], [-4.42, -6.39, 48.39], [-3.26, -6.39, 46.23], [-1.89, -4.36, 46.11], [-0.5, -4.36, 44.08], [-4.59, -6.39, 44.13], [-3.25, -6.4, 42.08], [-1.88, -4.37, 42.08], [-0.52, -4.37, 40.05], [-4.61, -6.4, 40.05], [-3.25, -6.4, 38.02], [-1.88, -4.37, 38.02], [-0.51, -4.36, 36.03], [-4.59, -6.39, 35.96], [-3.26, -6.4, 33.89], [-1.89, -4.36, 33.98], [-0.09, -4.4, 32.38], [-4.42, -6.43, 31.69], [-5.55, -4.36, 47.71], [-9.88, -6.39, 48.39], [-8.72, -6.39, 46.23], [-7.35, -4.36, 46.11], [-5.96, -4.36, 44.08], [-10.05, -6.39, 44.13], [-8.71, -6.4, 42.08], [-7.34, -4.37, 42.08], [-5.98, -4.37, 40.05], [-10.08, -6.4, 40.05], [-8.71, -6.4, 38.02], [-7.34, -4.37, 38.02], [-5.96, -4.37, 36.03], [-10.06, -6.39, 35.97], [-8.74, -6.4, 33.88], [-7.35, -4.38, 33.99], [-5.55, -4.41, 32.4], [-9.9, -6.43, 31.68], [-0.09, -8.42, 47.71], [-4.42, -10.45, 48.39], [-3.26, -10.45, 46.23], [-1.89, -8.42, 46.11], [-0.5, -8.43, 44.08], [-4.59, -10.46, 44.13], [-3.25, -10.46, 42.08], [-1.88, -8.43, 42.08], [-0.52, -8.43, 40.05], [-4.61, -10.46, 40.05], [-3.25, -10.46, 38.02], [-1.88, -8.43, 38.02], [-0.49, -8.42, 36.05], [-4.59, -10.46, 35.96], [-3.26, -10.45, 33.89], [-1.9, -8.43, 34.04], [-0.07, -8.42, 32.51], [-4.42, -10.41, 31.7], [-5.55, -8.42, 47.71], [-9.88, -10.45, 48.39], [-8.72, -10.45, 46.23], [-7.35, -8.42, 46.11], [-5.96, -8.43, 44.08], [-10.05, -10.46, 44.13], [-8.71, -10.46, 42.08], [-7.34, -8.43, 42.08], [-5.98, -8.43, 40.05], [-10.08, -10.46, 40.05], [-8.71, -10.46, 38.02], [-7.34, -8.43, 38.02], [-5.95, -8.43, 36.05], [-10.06, -10.46, 35.97], [-8.73, -10.45, 33.9], [-7.37, -8.42, 34.04], [-5.53, -8.41, 32.51], [-9.9, -10.42, 31.7]], "relaxed_positions_A": [[-9.11, -4.43, 7.61], [-7.29, -1.71, 8.12], [-9.11, -0.82, 9.35], [-9.11, -5.97, 10.55], [-7.29, -3.21, 11.17], [-9.1, -0.13, 13.38], [-9.1, -3.47, 13.95], [-7.28, -2.56, 15.17], [-9.1, -1.65, 16.4], [-9.1, -4.98, 16.97], [-7.28, -1.9, 19.21], [-7.28, -5.24, 19.78], [-9.1, -4.33, 21.01], [-7.28, -3.42, 22.23], [-9.1, -0.66, 22.8], [-9.09, -3.67, 25.03], [-7.3, -0.92, 25.66], [-7.28, -6.08, 26.83], [-9.09, -5.15, 28.03], [-7.3, -2.41, 28.83], [-5.46, -4.43, 7.61], [-3.65, -1.71, 8.12], [-5.47, -0.82, 9.35], [-5.47, -5.97, 10.55], [-3.65, -3.21, 11.17], [-5.46, -0.13, 13.38], [-5.46, -3.47, 13.95], [-3.64, -2.56, 15.17], [-5.46, -1.65, 16.4], [-5.46, -4.98, 16.97], [-3.64, -1.9, 19.21], [-3.64, -5.24, 19.78], [-5.46, -4.33, 21.01], [-3.64, -3.42, 22.23], [-5.46, -0.66, 22.8], [-5.48, -3.66, 25.04], [-3.65, -0.88, 25.57], [-3.64, -6.08, 26.88], [-5.48, -5.15, 28.06], [-3.6, -2.48, 28.46], [-7.29, -10.52, 7.61], [-5.47, -7.81, 8.12], [-7.29, -6.91, 9.35], [-7.29, -12.07, 10.55], [-5.47, -9.31, 11.17], [-7.28, -6.23, 13.38], [-7.28, -9.56, 13.95], [-5.46, -8.65, 15.17], [-7.28, -7.74, 16.4], [-7.28, -11.08, 16.97], [-5.46, -8.0, 19.21], [-5.46, -11.33, 19.78], [-7.28, -10.42, 21.01], [-5.46, -9.51, 22.23], [-7.28, -6.75, 22.8], [-7.28, -9.77, 25.05], [-5.45, -7.0, 25.63], [-5.46, -12.18, 26.83], [-7.27, -11.3, 28.11], [-5.45, -8.54, 28.6], [-1.82, -4.43, 7.61], [-0.01, -1.71, 8.12], [-1.83, -0.82, 9.35], [-1.83, -5.97, 10.55], [-0.0, -3.21, 11.17], [-1.82, -0.13, 13.38], [-1.82, -3.47, 13.95], [0.0, -2.56, 15.17], [-1.82, -1.65, 16.4], [-1.82, -4.98, 16.97], [0.0, -1.9, 19.21], [0.0, -5.24, 19.78], [-1.82, -4.33, 21.01], [0.0, -3.42, 22.23], [-1.82, -0.66, 22.8], [-1.82, -3.69, 25.02], [-10.91, -0.88, 25.59], [-10.92, -6.09, 26.86], [-1.8, -5.2, 28.11], [-10.94, -2.48, 28.46], [-3.64, -10.52, 7.61], [-1.83, -7.81, 8.12], [-3.65, -6.91, 9.35], [-3.65, -12.07, 10.55], [-1.82, -9.31, 11.17], [-3.64, -6.23, 13.38], [-3.64, -9.56, 13.95], [-1.82, -8.65, 15.17], [-3.64, -7.74, 16.4], [-3.64, -11.08, 16.97], [-1.82, -8.0, 19.21], [-1.82, -11.33, 19.78], [-3.64, -10.42, 21.01], [-1.82, -9.51, 22.23], [-3.64, -6.75, 22.8], [-3.64, -9.75, 25.03], [-1.83, -7.03, 25.68], [-1.82, -12.17, 26.8], [-3.63, -11.27, 28.03], [-1.86, -8.53, 28.86], [-0.0, -10.52, 7.61], [-9.11, -7.81, 8.12], [-0.01, -6.91, 9.35], [-0.01, -12.07, 10.55], [-9.11, -9.31, 11.17], [0.0, -6.23, 13.38], [0.0, -9.56, 13.95], [-9.1, -8.65, 15.17], [0.0, -7.74, 16.4], [0.0, -11.08, 16.97], [-9.1, -8.0, 19.21], [-9.1, -11.33, 19.78], [0.0, -10.42, 21.01], [-9.1, -9.51, 22.23], [0.0, -6.75, 22.8], [-10.93, -9.75, 25.06], [-9.1, -7.01, 25.62], [-9.1, -12.18, 26.87], [-0.03, -11.29, 28.08], [-9.09, -8.53, 28.68], [-0.09, -0.29, 47.69], [-4.42, -2.32, 48.37], [-3.26, -2.32, 46.21], [-1.89, -0.29, 46.08], [-0.5, -0.29, 44.06], [-4.58, -2.33, 44.1], [-3.25, -2.33, 42.05], [-1.88, -0.3, 42.05], [-0.52, -0.3, 40.02], [-4.61, -2.33, 40.02], [-3.25, -2.33, 38.0], [-1.88, -0.3, 38.0], [-0.51, -0.3, 35.98], [-4.59, -2.33, 35.94], [-3.27, -2.33, 33.85], [-1.88, -0.3, 33.93], [-0.1, -0.27, 32.3], [-4.49, -2.32, 31.71], [-5.55, -0.29, 47.69], [-9.88, -2.32, 48.37], [-8.72, -2.32, 46.21], [-7.35, -0.29, 46.08], [-5.96, -0.29, 44.06], [-10.05, -2.33, 44.1], [-8.71, -2.33, 42.05], [-7.34, -0.3, 42.05], [-5.98, -0.3, 40.02], [-10.07, -2.33, 40.02], [-8.71, -2.33, 38.0], [-7.34, -0.3, 38.0], [-5.97, -0.3, 35.98], [-10.05, -2.33, 35.94], [-8.71, -2.33, 33.86], [-7.35, -0.28, 33.95], [-5.58, -0.24, 32.32], [-9.89, -2.34, 31.7], [-0.09, -4.35, 47.69], [-4.42, -6.39, 48.37], [-3.26, -6.39, 46.21], [-1.89, -4.36, 46.08], [-0.5, -4.36, 44.06], [-4.58, -6.39, 44.1], [-3.25, -6.39, 42.05], [-1.88, -4.36, 42.05], [-0.52, -4.36, 40.02], [-4.61, -6.39, 40.02], [-3.25, -6.39, 38.0], [-1.88, -4.36, 38.0], [-0.51, -4.36, 35.98], [-4.59, -6.39, 35.94], [-3.28, -6.41, 33.84], [-1.89, -4.37, 33.93], [-0.1, -4.4, 32.31], [-4.41, -6.43, 31.64], [-5.55, -4.35, 47.69], [-9.88, -6.39, 48.37], [-8.72, -6.39, 46.21], [-7.35, -4.36, 46.08], [-5.96, -4.36, 44.06], [-10.05, -6.39, 44.1], [-8.71, -6.39, 42.05], [-7.34, -4.36, 42.05], [-5.98, -4.36, 40.02], [-10.07, -6.39, 40.02], [-8.71, -6.39, 38.0], [-7.34, -4.36, 38.0], [-5.97, -4.37, 35.98], [-10.06, -6.39, 35.95], [-8.75, -6.4, 33.84], [-7.35, -4.38, 33.94], [-5.56, -4.42, 32.32], [-9.88, -6.42, 31.65], [-0.09, -8.42, 47.69], [-4.42, -10.45, 48.37], [-3.26, -10.45, 46.21], [-1.89, -8.42, 46.08], [-0.5, -8.42, 44.06], [-4.58, -10.45, 44.1], [-3.25, -10.46, 42.05], [-1.88, -8.43, 42.05], [-0.52, -8.43, 40.02], [-4.61, -10.46, 40.02], [-3.25, -10.46, 38.0], [-1.88, -8.43, 38.0], [-0.5, -8.42, 36.0], [-4.59, -10.46, 35.95], [-3.27, -10.45, 33.85], [-1.9, -8.43, 33.99], [-0.03, -8.42, 32.49], [-4.41, -10.42, 31.66], [-5.55, -8.42, 47.69], [-9.88, -10.45, 48.37], [-8.72, -10.45, 46.21], [-7.35, -8.42, 46.08], [-5.96, -8.42, 44.06], [-10.05, -10.45, 44.1], [-8.71, -10.46, 42.05], [-7.34, -8.43, 42.05], [-5.98, -8.43, 40.02], [-10.07, -10.46, 40.02], [-8.71, -10.46, 38.0], [-7.34, -8.43, 38.0], [-5.96, -8.42, 36.0], [-10.06, -10.46, 35.95], [-8.75, -10.44, 33.85], [-7.36, -8.42, 34.0], [-5.5, -8.42, 32.49], [-9.88, -10.43, 31.66]], "largest_force_eV_per_A": 0.036}, "run_times": ["structure search with the learned potential PET-MAD and D3 (228 atoms): 329 s on 16 vCPUs (AMD EPYC).", "r²SCAN+rVV10 potentials and edges of a bulk crystal in our DFT code, 2 runs (2 to 5 atoms): 4 to 21 s each on 16 vCPUs (AMD EPYC, Intel Xeon).", "HSE06 band edges of a bulk crystal in our DFT code, 2 runs (2 to 5 atoms): 6 to 13 s each on 16 vCPUs (AMD EPYC).", "r²SCAN+rVV10 relaxation of a slab in our DFT code, 3 runs (108 to 228 atoms): 93 to 859 s each on 16 vCPUs (AMD EPYC, Intel Xeon).", "r²SCAN+rVV10 single point of a slab in our DFT code, 3 runs (108 to 228 atoms): 67 to 266 s each on 16 vCPUs (AMD EPYC)."]}